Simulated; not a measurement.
{"property": "nucleation of a metal on a surface: a small cluster, flat against heaped", "metal": "Au", "atoms": 3, "substrate": "bare cubic TaN(100), distorted", "series": ["Au clusters on bare cubic TaN(100), distorted, by the number of atoms", "Clusters of 3 atoms on bare cubic TaN(100), distorted, by the metal", "Clusters of 3 Au atoms, by the substrate"], "slab": "The slab was cut from the bulk crystal, with 3 atomic layers. The lowest is held at the bulk's places. Its cell has 96 atoms. Real cubic TaN has vacancies. This perfect, thin slab distorts, which in r²SCAN+rVV10 lifts one top N in four and lowers the energy by about 0.17 eV for each top Ta. That pattern is this cell's, not a measured one, and another functional or an adsorbate can change it. ", "method": "Plane-wave PAW DFT, with a dipole correction, a 3×3 k-mesh and 0.15 eV of Gaussian smearing, from which the energies are extrapolated to none. PBEsol (cutoff 510 eV) chose the structures. r²SCAN+rVV10 (510 eV) and RPBE (510 eV) relaxed those again wherever they give a value, with no wider search. All are on r²SCAN+rVV10's lattice. In the DFT code each final energy had a search for lower electronic states with collinear spins, which doesn't try every magnetic order. There is no spin–orbit, zero-point or thermal term, and no vibrations were calculated. The free atom is in each method's lowest state, which needn't be the real atom's.", "search": "The learned potentials PET-MAD-S v1.6.0 and PET-OMat-S v1.0.0 (with D3) and a third one relaxed 370 random, grown and altered starts, and any that split or came within 4.3 Å of its periodic image was dropped. PBEsol at 450 eV on a 2×2 k-mesh shifted off Γ began to relax 16 of their low structures, and went on with 8, of which 4 had the full settings. A potential also chose some of the relaxations' steps, but every structure here ends on DFT's own forces (at most 0.06 eV/Å, or 0.08 in the other relaxed methods).", "definitions": "A cluster is heaped if an atom sits on top of others, or stands over 1.2 Å above one and clearly further from the slab, so an upright one counts. Any other is called flat, and can be tilted, puckered or even three-dimensional. Either may be a saddle. One under which a bond of the slab has parted counts apart, as reacted. Reactions, alloying and defects weren't searched for. But for their difference, the energies are of the lower of flat and heaped, and a positive binding is a gain.", "known_errors": "This method missed our own marks against measurements. In r²SCAN+rVV10, dimers' binding on metals had a median error of 47% (0.09 eV; always guessing the measured median gives 34%), too strong in 6 of 14, with the right sign in 10 of 11 changes over 0.1 eV. Lone atoms' binding, nearly all on metals, had a median error of 26% (0.53 eV; always guessing the measured median gives 15%), too strong in 21 of 26, with the right sign in 48 of 62 changes over 0.1 eV. Whether the flat cluster of six is the lower gave the observed wetting in 50 of 59 pairs, and wrongly said 'wets' in 9 and 'does not wet' in 0, while guessing that metals alone are wetted gets 50. No nitride, silica or passivated face was among these. A search of twice the effort from another seed, on 25 random pairs of this sort, ended over 0.1 eV lower for 8 of 129 structures and as much higher for 1 (by at most 1.2 eV, or 11% of that one's binding against free atoms). It found 6 forms that the first hadn't, and missed 3. With a denser mesh (and a metal one layer thicker) or a wider sheet, the binding per atom of 12 clusters of four against free atoms moved by at most 0.09 eV (2%). Heaped less flat moved by at most 0.11 eV (10% of its mean size), but for one case whose new search missed the lowest heap, by 2.0 eV.", "doubts": ["Some of these results are doubtful; see the notes after them."], "energies_eV": {"heaped less flat, for the whole cluster (positive if flat is lower)": {"PBEsol": 0.95, "r²SCAN+rVV10": 1.04, "RPBE": 0.57}, "binding per atom, against lone adatoms": {"PBEsol": 0.23, "r²SCAN+rVV10": 0.19, "RPBE": 0.07}, "binding of the last atom, against a lone adatom": {"PBEsol": 0.38, "r²SCAN+rVV10": 0.32, "RPBE": 0.14}, "energy per atom over the bulk metal": {"PBEsol": 0.43, "r²SCAN+rVV10": 0.37, "RPBE": 0.04}, "binding per atom, against free atoms": {"PBEsol": 3.3, "r²SCAN+rVV10": 3.45, "RPBE": 2.41}}, "agreement_on_the_sign": {"heaped less flat, for the whole cluster (positive if flat is lower)": "all 3 methods agree", "binding per atom, against lone adatoms": "all 3 methods agree"}, "structures_in_PBEsol": {"surface_cell_ang": [[12.41, 0.0], [0.0, 12.41]], "flat": {"shape": "planar", "raised_atoms": 0, "distances_between_neighbours_ang": [2.8, 2.8, 2.86], "each_atom's_nearest_in_the_slab_ang": ["N 2.72, Ta 2.78, Ta 2.78, N 3.04", "Ta 2.62", "Ta 2.62"], "heights_over_the_clean_slab's_highest_atom_but_H_ang": [2.02, 2.3, 2.3], "largest_move_of_a_slab_atom_but_H_ang": 0.22, "bader_charge_e": -1.31, "atoms'_Hirshfeld_moments_muB": [0.0, 0.0, 0.0], "moment_of_the_cell_muB": 0.0, "work_function_eV": 4.04, "binding_within_the_cluster_lifted_off_and_frozen_eV": 3.83, "binding_of_that_frozen_cluster_to_the_slab_eV": 6.07, "distance_to_its_periodic_image_ang": 9.6, "atoms_from_its_middle_ang": ["Au -1.59 0.00 -0.19", "Au 0.80 1.43 0.09", "Au 0.80 -1.43 0.09"], "nearest_slab_atoms_ang": ["Ta 1.13 -1.64 -2.49", "Ta 1.13 1.64 -2.49", "N -0.42 0.00 -2.65", "Ta -2.13 -1.45 -2.50", "Ta -2.13 1.45 -2.50", "N -3.75 0.00 -2.33", "N -0.51 3.13 -2.48", "N -0.51 -3.13 -2.48", "N 2.62 0.00 -2.38"]}, "heaped": {"shape": "planar", "raised_atoms": 1, "distances_between_neighbours_ang": [2.63, 2.66, 2.84], "each_atom's_nearest_in_the_slab_ang": ["Ta 2.74, Ta 2.82, N 2.82, N 3.01", "Ta 2.58", "N 4.89"], "heights_over_the_clean_slab's_highest_atom_but_H_ang": [2.09, 2.3, 4.41], "largest_move_of_a_slab_atom_but_H_ang": 0.21, "bader_charge_e": -1.11, "atoms'_Hirshfeld_moments_muB": [0.0, 0.0, 0.0], "moment_of_the_cell_muB": 0.0, "work_function_eV": 4.4, "binding_within_the_cluster_lifted_off_and_frozen_eV": 4.11, "binding_of_that_frozen_cluster_to_the_slab_eV": 4.83, "distance_to_its_periodic_image_ang": 10.3, "atoms_from_its_middle_ang": ["Au 1.08 -0.81 -0.84", "Au -1.21 0.85 -0.63", "Au 0.13 -0.04 1.48"], "nearest_slab_atoms_ang": ["Ta -1.78 0.89 -3.15", "Ta 1.50 -2.18 -3.18", "Ta 1.46 0.66 -3.22", "N -0.24 -0.77 -3.34", "N 3.12 -0.74 -3.05", "N -0.13 2.38 -3.23"]}}, "lone_adatom": {"binding_against_the_free_atom_eV": {"PBEsol": 3.07, "r²SCAN+rVV10": 3.27, "RPBE": 2.34}, "in_PBEsol": {"each_atom's_nearest_in_the_slab_ang": ["Ta 2.79, Ta 2.80, N 2.87, N 2.89"], "heights_over_the_clean_slab's_highest_atom_but_H_ang": [2.07], "largest_move_of_a_slab_atom_but_H_ang": 0.22, "bader_charge_e": -0.53, "atoms'_Hirshfeld_moments_muB": [0.0], "moment_of_the_cell_muB": 0.0, "work_function_eV": 3.63}}, "free_atom's_unpaired_electrons": {"PBEsol": 1.0, "r²SCAN+rVV10": 1.0, "RPBE": 1.0}, "bulk_metal_cohesive_energy_eV": {"PBEsol": 3.73, "r²SCAN+rVV10": 3.82, "RPBE": 2.46}, "clean_slab_in_PBEsol": {"work_function_eV": 3.39}, "other_runs": "Those of the lone adatom, the clean slab and the other references are in this pair's record of two atoms, and each smaller cluster's in its own.", "notes_on_the_results": {"doubts": ["The clean slab is magnetic in r²SCAN+rVV10, which may be an artefact, and the energies there include whatever of that magnetism the metal quenches."]}, "run_times": ["relaxations with a learned potential, and not DFT, 4 runs (99 atoms): 1 to 9 s each on one shared H100.", "search for a cluster's structures on the learned potential PET-MAD-S v1.6.0 (99 atoms): 420 s on 8 vCPUs (AMD EPYC).", "search for a cluster's structures on the learned potential PET-OMat-S v1.0.0 (99 atoms): 450 s on 8 vCPUs (AMD EPYC).", "PBEsol points of a first look at a cluster, in the DFT code, 7 runs (99 atoms): 124 to 335 s each on 8 vCPUs (AMD EPYC, Intel Xeon).", "PBEsol points of a first look at a cluster (first steps chosen on PET-MAD-S v1.6.0, corrected to them), in the DFT code, 3 runs (99 atoms): 148 to 349 s each on 8 vCPUs (AMD EPYC, Intel Xeon).", "PBEsol points of a first look at a cluster (first steps chosen on PET-OMat-S v1.0.0, corrected to them), in the DFT code, 6 runs (99 atoms): 152 to 345 s each on 8 vCPUs (AMD EPYC, Intel Xeon).", "PBEsol points that relax a cluster (first steps chosen on PET-MAD-S v1.6.0, corrected to them), in the DFT code, 2 runs (99 atoms): 175 to 464 s each on 8 vCPUs (AMD EPYC, Intel Xeon).", "PBEsol points that relax a cluster (first steps chosen on PET-OMat-S v1.0.0, corrected to them), in the DFT code (99 atoms): 76 s on 8 vCPUs (AMD EPYC).", "PBEsol points that relax a cluster, in the DFT code (99 atoms): 257 s on 8 vCPUs (Intel Xeon).", "PBEsol points that relax a cluster, with the search for lower states (first steps chosen on PET-OMat-S v1.0.0, corrected to them), in the DFT code, 2 runs (99 atoms): 660 to 922 s each on 32 vCPUs (AMD EPYC).", "PBEsol points that relax a cluster, with the search for lower states, in the DFT code (99 atoms): 1,086 s on 32 vCPUs (Intel Xeon).", "PBEsol points that relax a cluster, with the search for lower states (first steps chosen on PET-MAD-S v1.6.0, corrected to them), in the DFT code (99 atoms): 939 s on 32 vCPUs (AMD EPYC).", "r²SCAN+rVV10 points that relax a cluster, with the search for lower states (first steps chosen on PET-OMat-S v1.0.0, corrected to them), in the DFT code, 2 runs (99 atoms): 3,124 to 3,491 s each on 32 vCPUs (AMD EPYC).", "RPBE points that relax a cluster, with the search for lower states (first steps chosen on PET-OMat-S v1.0.0, corrected to them), in the DFT code, 2 runs (99 atoms): 2,895 to 3,947 s each on 32 vCPUs (Intel Xeon).", "PBEsol single points of a cluster lifted off its slab, with the search for lower states, in the DFT code, 2 runs (3 atoms): 19 to 21 s each on 8 vCPUs (AMD EPYC)."]}